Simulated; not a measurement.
{"material": "P6/mmm ScB₂(10-11) on P-3m1 Ag₂BaS₂(0001)", "family": "metals on semiconductors and insulators", "design": {"substrate": "Ag2BaS2", "film": "ScB2", "fit": 1}, "method": "One abrupt interface between two stoichiometric slabs in vacuum, at 0 K, with the film strained to the substrate. Indices are on the axes of each space group's standard setting. Each crystal was relaxed beforehand in r²SCAN+rVV10 in VASP. The learned potential PET-MAD ranked its faces and endings, and with D3 chose the arrangement, and but for magnetic metals and some other magnets set the film's thinning and inner displacements and each slab's far face, which DFT holds as they are. r²SCAN+rVV10 in our DFT code (PAW, 480 eV, dipole correction) relaxed up to 6 Å on each side of the interface, and the same atoms of each slab alone, for up to three pairs of endings. The values are those of the pair with the highest work of separation less the cost of its two cuts, which is the potential's less what the bare slabs gain in DFT. Band edges are those of the unstrained bulk crystals in HSE06, plus any spin–orbit shift from r²SCAN in VASP, lined up by the atoms' potentials in each slab's middle, and followed to the interface along any field there.", "check_against_measurements": {"summary": "The barriers were compared with published measurements on 249 pairs, whatever face was measured and with a pair's two barriers related by its measured gap, and were 0.45 eV off for electrons and 0.53 for holes (root mean square), with the largest misses on wide gaps. Their differences between two substrates under one metal beat predicting none, though for electrons only narrowly without the gaps of over 5 eV, but those between two metals on one substrate didn't: they were 0.44 eV off against 0.38, though 70% of those measured at 0.2 eV or more had the right sign. The works were compared with those of 62 pairs, mostly from liquid drops on ceramics or glass and then raised by 28% (the median by which the solid metals' calculated surface energies exceed their liquids' measured surface tensions), and were 0.76 J/m² too high on average, most of all on nitrides, SiC and diamond, and their differences were worse than predicting none (1.04 against 0.54 J/m²). The dipole is unchecked. Where two metals' barriers were calculated to differ by 0.65 eV or more, the measured difference was typically a third of that, so a ranking of metals is the calculation's, and may not hold in real contacts. The 25 electron barriers that were calculated at 0.6 eV or less, with 1.5 eV or more for holes, were 0.5 eV too low on average. About a fifth of the library was added after this comparison: most of its magnets, ordered alloys and semimetals, every crystal of over 24 atoms, and those with Pr, Nd or a noble gas. Eleven electron barriers with those metals, seven of them Cr's, were then 0.77 eV off, or 0.43 without Cr on BN, which was 2.2 eV too low. Three more were stopped unfinished.", "properties": {"electron barrier": {"bar": "missed, with an error in a change of substrate of 0.63 eV, against a bar of 0.40 and 1.31 for predicting no change", "least_change_taken_as_resolved": "0.65 eV"}, "hole barrier": {"bar": "missed, with an error in a change of substrate of 0.80 eV, against a bar of 0.40 and 1.71 for predicting no change", "least_change_taken_as_resolved": "0.8 eV"}}, "failed": {"a barrier's change between two metals on one substrate": "an error of 0.44 eV, against a bar of 0.40 and 0.38 for predicting no change", "work of separation": "an error in a change of 1.04 J/m², against a bar of 0.45 and 0.54 for predicting no change"}}, "known_limit": "Against measurements of liquid metals on crystals with a gap, this method's works of separation did worse than predicting no change. They are those of ideal, clean faces, and can be many times the measured ones, above all on diamond, SiC and nitrides.", "warnings": ["Nothing tests how far the two crystals would react in time, or whether this interface could be grown. Other faces, endings or oxygen contents can give very different values."], "caution": "Some of these results are doubtful; see the notes after them.", "substrate": {"formula": "Ag2BaS2", "space_group": "P-3m1", "lattice_lengths_A": [4.353, 4.353, 7.203], "face": "(0001)", "cells_in_the_ending": 1, "outer_planes_before_relaxing": "Ag, S at 0.9 Å, Ba at 2.7 Å", "on_the_relaxed_bare_face": "each element's outermost atom lies at a depth of 0.0 Å for Ag, 0.5 Å for S and 2.4 Å for Ba", "hse06_gap_eV": 1.99, "r2scan_rvv10_gap_without_spin_orbit_coupling_eV": 1.36, "spin_orbit_coupling_included": true, "bare_ionisation_energy_eV": 5.6, "bare_electron_affinity_eV": 3.61}, "film": {"formula": "ScB2", "space_group": "P6/mmm", "lattice_lengths_A": [3.143, 3.143, 3.53], "face": "(10-11)", "cells_in_the_ending": 1, "outer_planes_before_relaxing": "B, Sc at 0.4 Å, B at 0.7 Å, B at 2.2 Å", "on_the_relaxed_bare_face": "each element's outermost atom lies at a depth of 0.0 Å for B and 0.1 Å for Sc", "note": "The lattice lengths are the unstrained crystal's, and the bare levels the strained film's.", "bare_work_function_eV": 3.81}, "fit": "5 cells of ScB₂(10-11) on 4 of Ag₂BaS₂(0001), with [4-51-3] along [11-20], in 65.6 Å² and 170 atoms; the film is strained by −2.4% and −4.1% in the plane and +0.7% along its normal", "values": {"electron_barrier_eV": -0.03, "hole_barrier_eV": 2.01, "work_of_separation_J_per_m2": 1.46, "shortest_distance_across_A": 2.04, "interface_dipole_eV": 0.22}, "standard_errors": {"electron_barrier_eV": 0.2, "hole_barrier_eV": 0.2, "interface_dipole_eV": 0.2}, "definitions": {"electron_barrier_eV": "The substrate's conduction edge less the Fermi level.", "hole_barrier_eV": "The Fermi level less the substrate's valence edge.", "work_of_separation_J_per_m2": "The energy to part the interface into two relaxed slabs, with the film still strained.", "shortest_distance_across_A": "The shortest distance between an atom of the substrate and one of the film.", "interface_dipole_eV": "How far joining raises the film's levels against the substrate's, from where a common vacuum level puts them.", "standard_errors": "Rough allowances for tied endings, a field in a slab, charge in r²SCAN's bands or a semimetal's gap on the k-mesh. They aren't statistical, and leave out the method's own error."}, "search": ["the learned potential PET-MAD, with D3's dispersion, relaxed 32 placings, and has a work of separation of 1.68 J/m² for this one", "Ag₂BaS₂ ends, before relaxing and in one cell of its face, in Ag, S at 0.9 Å, Ba at 2.7 Å", "ScB₂ ends, before relaxing and in one cell of its face, in B, Sc at 0.4 Å, B at 0.7 Å, B at 2.2 Å"], "other_endings": [], "bonding": "shortest distance across 2.04 Å (B–S, the film's atom first); contacts within 1.17 times their covalent radii and 0.7 Å of both atoms' shortest: B–S 1.5 per nm² at 2.04 Å, B–Ag 9.1 per nm² at 2.22–2.60 Å, Sc–S 4.6 per nm² at 2.66–3.02 Å, Sc–Ag 6.1 per nm² at 2.75–3.00 Å", "structure": {"cell_A": [[8.705, 0.0, 0.0], [-4.353, 7.539, 0.0], [0.0, 0.0, 53.76]], "symbols": "Ag S Ba S Ag Ag S Ba S Ag Ag S Ba S Ag Ag S Ba S Ag Ag S Ba S Ag Ag S Ba S Ag Ag S Ba S Ag Ag S Ba S Ag Ag S Ba S Ag Ag S Ba S Ag Ag S Ba S Ag Ag S Ba S Ag Ag S Ba S Ag Ag S Ba S Ag Ag S Ba S Ag Ag S Ba S Ag B Sc B B Sc B B Sc B B Sc B B Sc B B Sc B B Sc B B Sc B B Sc B B Sc B B Sc B B Sc B B Sc B B Sc B B Sc B B Sc B B Sc B B Sc B B Sc B B Sc B B Sc B B Sc B B Sc B B Sc B B Sc B B Sc B B Sc B B Sc B B Sc B B Sc B", "substrate_atoms": 80, "positions_from_the_learned_potential_A": [[2.18, 1.26, 6.86], [0.0, 2.51, 7.33], [0.0, 0.0, 9.26], [2.18, 1.26, 11.1], [0.0, 2.51, 11.98], [2.18, 1.26, 13.77], [0.0, 2.51, 14.63], [0.0, 0.0, 16.48], [2.18, 1.26, 18.32], [0.0, 2.51, 19.19], [2.18, 1.26, 20.97], [0.0, 2.51, 21.84], [0.0, 0.0, 23.68], [2.18, 1.26, 25.52], [0.0, 2.51, 26.39], [2.18, 1.26, 28.17], [-0.04, 2.55, 29.03], [0.03, 0.03, 30.77], [2.14, 1.28, 32.49], [-0.01, 2.1, 33.8], [0.0, 5.02, 6.86], [-2.17, 6.28, 7.33], [-2.17, 3.77, 9.26], [0.0, 5.02, 11.1], [-2.18, 6.28, 11.98], [0.0, 5.03, 13.77], [-2.18, 6.28, 14.63], [6.53, 3.77, 16.48], [0.0, 5.03, 18.32], [-2.18, 6.28, 19.19], [0.0, 5.03, 20.97], [-2.18, 6.28, 21.84], [6.53, 3.77, 23.68], [0.0, 5.03, 25.52], [-2.18, 6.28, 26.39], [0.0, 5.03, 28.17], [-2.14, 6.25, 29.14], [6.49, 3.72, 30.97], [-0.02, 4.68, 32.89], [-1.96, 6.49, 33.62], [6.53, 1.26, 6.86], [4.35, 2.51, 7.33], [4.35, 0.0, 9.26], [6.53, 1.26, 11.1], [4.35, 2.51, 11.98], [6.53, 1.26, 13.77], [4.35, 2.51, 14.63], [4.35, 0.0, 16.48], [6.53, 1.26, 18.32], [4.35, 2.51, 19.19], [6.53, 1.26, 20.97], [4.35, 2.51, 21.84], [4.35, 0.0, 23.68], [6.53, 1.26, 25.52], [4.35, 2.51, 26.39], [6.53, 1.26, 28.17], [4.36, 2.43, 29.11], [0.04, 7.45, 31.02], [6.05, 1.54, 33.88], [3.71, 2.9, 33.65], [4.35, 5.02, 6.86], [2.18, 6.28, 7.33], [2.18, 3.77, 9.26], [4.36, 5.02, 11.1], [2.18, 6.28, 11.98], [4.35, 5.03, 13.77], [2.18, 6.28, 14.63], [2.18, 3.77, 16.48], [4.35, 5.03, 18.32], [2.18, 6.28, 19.19], [4.35, 5.03, 20.97], [2.18, 6.28, 21.84], [2.18, 3.77, 23.68], [4.35, 5.03, 25.52], [2.18, 6.28, 26.39], [4.35, 5.03, 28.17], [2.16, 6.32, 29.05], [2.14, 3.79, 30.76], [4.43, 5.21, 32.54], [2.38, 5.33, 33.93], [3.91, 3.88, 46.9], [3.53, 6.24, 46.83], [2.32, 4.14, 46.42], [1.74, 3.15, 44.95], [4.01, 4.07, 44.54], [3.66, 6.47, 44.24], [3.13, 5.55, 42.77], [1.9, 3.43, 42.42], [4.17, 4.33, 42.06], [3.63, 3.39, 40.61], [3.28, 5.81, 40.25], [2.05, 3.69, 39.9], [5.01, 5.78, 38.44], [3.79, 3.66, 38.13], [3.45, 6.09, 37.74], [2.89, 5.12, 36.34], [5.11, 6.02, 35.86], [3.92, 3.85, 35.75], [1.3, 5.39, 46.9], [5.27, 0.21, 46.83], [-0.29, 5.65, 46.42], [-0.87, 4.66, 44.95], [1.4, 5.57, 44.54], [5.4, 0.44, 44.24], [0.52, 7.06, 42.77], [-0.71, 4.94, 42.42], [1.56, 5.84, 42.06], [1.02, 4.9, 40.61], [0.67, 7.32, 40.26], [-0.56, 5.19, 39.9], [2.39, 7.29, 38.45], [1.16, 5.17, 38.14], [5.17, 0.05, 37.74], [0.26, 6.63, 36.32], [6.89, 0.0, 35.87], [1.31, 5.42, 35.84], [-1.31, 6.9, 46.9], [2.66, 1.72, 46.83], [-2.91, 7.16, 46.42], [-3.48, 6.17, 44.95], [-1.21, 7.08, 44.54], [2.79, 1.95, 44.24], [2.26, 1.02, 42.77], [-3.32, 6.44, 42.42], [-1.05, 7.35, 42.06], [-1.6, 6.41, 40.61], [2.41, 1.29, 40.26], [-3.17, 6.7, 39.9], [4.13, 1.25, 38.46], [-1.45, 6.67, 38.13], [2.57, 1.55, 37.76], [2.01, 0.59, 36.33], [4.26, 1.44, 35.91], [-1.33, 6.9, 35.75], [6.52, 2.38, 46.9], [-2.57, 4.74, 46.83], [4.93, 2.63, 46.42], [4.36, 1.64, 44.95], [6.62, 2.56, 44.54], [-2.43, 4.97, 44.24], [5.74, 4.04, 42.77], [4.51, 1.92, 42.42], [6.78, 2.83, 42.06], [6.24, 1.89, 40.61], [5.89, 4.3, 40.25], [4.67, 2.18, 39.9], [-1.09, 4.27, 38.43], [6.39, 2.15, 38.09], [6.06, 4.57, 37.7], [5.51, 3.64, 36.26], [-0.92, 4.56, 35.69], [6.54, 2.43, 35.64], [0.43, 0.87, 46.9], [0.05, 3.23, 46.83], [7.54, 1.13, 46.42], [6.97, 0.13, 44.95], [0.53, 1.05, 44.54], [0.18, 3.46, 44.24], [-0.35, 2.53, 42.77], [7.13, 0.41, 42.42], [0.69, 1.32, 42.06], [0.14, 0.38, 40.61], [-0.21, 2.79, 40.25], [7.28, 0.68, 39.9], [1.52, 2.77, 38.45], [0.29, 0.65, 38.12], [-0.05, 3.08, 37.71], [-0.58, 2.14, 36.26], [1.7, 3.0, 35.94], [0.45, 0.88, 35.76]], "relaxed_positions_A": [[2.18, 1.26, 6.86], [0.0, 2.51, 7.33], [0.0, 0.0, 9.26], [2.18, 1.26, 11.1], [0.0, 2.51, 11.98], [2.18, 1.26, 13.77], [0.0, 2.51, 14.63], [0.0, 0.0, 16.48], [2.18, 1.26, 18.32], [0.0, 2.51, 19.19], [2.18, 1.26, 20.97], [0.0, 2.51, 21.84], [0.0, 0.0, 23.68], [2.18, 1.26, 25.52], [0.0, 2.51, 26.39], [2.18, 1.26, 28.17], [-0.04, 2.53, 29.0], [0.02, 0.02, 30.77], [2.17, 1.25, 32.43], [0.06, 2.07, 33.78], [0.0, 5.02, 6.86], [-2.17, 6.28, 7.33], [-2.17, 3.77, 9.26], [0.0, 5.02, 11.1], [-2.18, 6.28, 11.98], [0.0, 5.03, 13.77], [-2.18, 6.28, 14.63], [6.53, 3.77, 16.48], [0.0, 5.03, 18.32], [-2.18, 6.28, 19.19], [0.0, 5.03, 20.97], [-2.18, 6.28, 21.84], [6.53, 3.77, 23.68], [0.0, 5.03, 25.52], [-2.18, 6.28, 26.39], [0.0, 5.03, 28.17], [-2.14, 6.25, 29.11], [6.48, 3.7, 30.97], [-0.03, 4.7, 32.78], [-1.95, 6.45, 33.58], [6.53, 1.26, 6.86], [4.35, 2.51, 7.33], [4.35, 0.0, 9.26], [6.53, 1.26, 11.1], [4.35, 2.51, 11.98], [6.53, 1.26, 13.77], [4.35, 2.51, 14.63], [4.35, 0.0, 16.48], [6.53, 1.26, 18.32], [4.35, 2.51, 19.19], [6.53, 1.26, 20.97], [4.35, 2.51, 21.84], [4.35, 0.0, 23.68], [6.53, 1.26, 25.52], [4.35, 2.51, 26.39], [6.53, 1.26, 28.17], [4.37, 2.44, 29.05], [0.08, 7.45, 31.04], [6.04, 1.57, 33.87], [3.67, 2.92, 33.66], [4.35, 5.02, 6.86], [2.18, 6.28, 7.33], [2.18, 3.77, 9.26], [4.36, 5.02, 11.1], [2.18, 6.28, 11.98], [4.35, 5.03, 13.77], [2.18, 6.28, 14.63], [2.18, 3.77, 16.48], [4.35, 5.03, 18.32], [2.18, 6.28, 19.19], [4.35, 5.03, 20.97], [2.18, 6.28, 21.84], [2.18, 3.77, 23.68], [4.35, 5.03, 25.52], [2.18, 6.28, 26.39], [4.35, 5.03, 28.17], [2.17, 6.3, 29.01], [2.17, 3.77, 30.74], [4.41, 5.19, 32.52], [2.3, 5.36, 33.88], [3.92, 3.92, 46.93], [3.54, 6.28, 46.86], [2.33, 4.18, 46.45], [1.75, 3.19, 44.98], [4.02, 4.1, 44.57], [3.67, 6.51, 44.27], [3.14, 5.59, 42.8], [1.91, 3.47, 42.45], [4.18, 4.37, 42.09], [3.64, 3.43, 40.65], [3.29, 5.84, 40.26], [2.06, 3.72, 39.93], [5.01, 5.8, 38.47], [3.78, 3.67, 38.14], [3.45, 6.1, 37.76], [2.88, 5.12, 36.38], [5.1, 6.03, 35.82], [3.9, 3.85, 35.76], [1.31, 5.43, 46.93], [5.28, 0.25, 46.86], [-0.28, 5.69, 46.45], [-0.86, 4.7, 44.98], [1.41, 5.61, 44.57], [5.41, 0.48, 44.27], [0.53, 7.09, 42.8], [-0.7, 4.97, 42.45], [1.57, 5.88, 42.09], [1.03, 4.94, 40.65], [0.67, 7.34, 40.27], [-0.55, 5.23, 39.92], [2.39, 7.31, 38.47], [1.16, 5.17, 38.16], [5.17, 0.07, 37.75], [0.24, 6.62, 36.36], [6.86, 0.01, 35.86], [1.3, 5.41, 35.86], [-1.3, 6.94, 46.93], [2.67, 1.76, 46.86], [-2.9, 7.2, 46.45], [-3.47, 6.2, 44.98], [-1.2, 7.12, 44.57], [2.8, 1.99, 44.27], [2.27, 1.06, 42.8], [-3.31, 6.48, 42.45], [-1.04, 7.39, 42.09], [-1.59, 6.45, 40.65], [2.42, 1.31, 40.27], [-3.16, 6.73, 39.92], [4.13, 1.27, 38.49], [-1.46, 6.68, 38.13], [2.56, 1.57, 37.77], [1.99, 0.58, 36.38], [4.25, 1.45, 35.92], [-1.35, 6.89, 35.76], [6.53, 2.41, 46.93], [-2.56, 4.77, 46.86], [4.94, 2.67, 46.45], [4.37, 1.68, 44.98], [6.63, 2.6, 44.57], [-2.42, 5.0, 44.27], [5.75, 4.08, 42.8], [4.52, 1.96, 42.45], [6.79, 2.86, 42.09], [6.25, 1.92, 40.65], [5.9, 4.33, 40.26], [4.68, 2.21, 39.93], [-1.1, 4.29, 38.47], [6.38, 2.16, 38.09], [6.05, 4.58, 37.72], [5.49, 3.64, 36.3], [-0.91, 4.57, 35.67], [6.52, 2.44, 35.66], [0.44, 0.91, 46.93], [0.06, 3.27, 46.86], [7.55, 1.16, 46.45], [6.98, 0.17, 44.98], [0.54, 1.09, 44.57], [0.19, 3.5, 44.27], [-0.34, 2.57, 42.8], [7.14, 0.45, 42.45], [0.7, 1.36, 42.09], [0.15, 0.42, 40.65], [-0.2, 2.83, 40.27], [7.28, 0.71, 39.92], [1.52, 2.78, 38.47], [0.28, 0.66, 38.13], [-0.07, 3.09, 37.74], [-0.6, 2.14, 36.3], [1.69, 3.01, 35.94], [0.42, 0.88, 35.77]], "largest_force_eV_per_A": 0.028}, "notes_on_the_results": {"warnings": ["The Fermi level has reached r²SCAN's own conduction band, whose carriers hold it back, so the barriers are less sure. The edges are read just behind the relaxed atoms.", "A negative barrier's size isn't reliable, since the edges were corrected after the charge had settled, and the k-mesh misses the band's extremum. It means that there is little or no barrier, and that the other is about the gap.", "The joined cell has rearranged, moving an atom of S in Ag₂BaS₂ by 1.3 Å, and another search could end elsewhere."]}, "run_times": ["structure search with the learned potential PET-MAD and D3 (170 atoms): 236 s on 16 vCPUs (AMD EPYC).", "r²SCAN+rVV10 potentials and edges of a bulk crystal in our DFT code (5 atoms): 6 s on 16 vCPUs (AMD EPYC).", "HSE06 band edges of a bulk crystal in our DFT code (5 atoms): 7 s on 16 vCPUs (AMD EPYC).", "r²SCAN+rVV10 relaxation of a slab in our DFT code, 3 runs (80 to 170 atoms): 24 to 566 s each on 16 vCPUs (AMD EPYC, Intel Xeon).", "r²SCAN+rVV10 single point of a slab in our DFT code, 3 runs (80 to 170 atoms): 48 to 411 s each on 16 vCPUs (AMD EPYC, Intel Xeon)."]}